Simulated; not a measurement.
{"series": "Fe in place of W at the dislocations of W", "what_changes": "the dislocation", "about": "These values are gathered from the members' own records, and the series may have further members that aren't given here. A pair of members is compared in the methods that have both. The methods disagree on it if two put it in opposite orders, each by more than any stated margin, and it's otherwise too close to tell if one is within that margin. Signs are counted likewise. A percentage is null where the mean size is within the margin. Agreement between methods doesn't show that they're right.", "quantities": [{"quantity": "the binding energy at the best place found, in eV (positive for attraction)", "methods_and_checks": ["Plane-wave PAW DFT, on periodic arrays of dislocations 1 to 4 nm apart. PBEsol relaxed the structures, or RPBE those of Fe, Co and Ni, and the other methods are single points. This kind of calculation narrowly missed its check against measurements. r²SCAN gave 9 of 13 bindings within a factor of 1.5 (median error 18%), while H in Al, N in Fe, O in Ta and Ag in Al were 36 to 70% too weak. Differences between like cases had 13 of 16 signs right, but a median error of 53%, where 50% was allowed. That covers only the hosts Al, Fe, Ni, Cu, Ag, Ta and W."], "members": [{"member": "1/2⟨111⟩ 71° mixed dislocation", "PBEsol": 1.3, "r²SCAN": 0.99, "RPBE": 1.04}, {"member": "1/2⟨111⟩ edge dislocation", "note": "Its record lists doubts.", "PBEsol": 1.42, "r²SCAN": 1.13, "RPBE": 1.16}, {"member": "1/2⟨111⟩ screw dislocation", "PBEsol": 0.58, "r²SCAN": 0.5, "RPBE": 0.5}, {"member": "⟨100⟩ edge dislocation", "note": "Its record lists doubts.", "PBEsol": 2.12, "r²SCAN": 1.67, "RPBE": 1.76}], "agreement": {"margin": 0.03, "all methods": {"on_each_member's_sign": {"agree": 4, "disagree": 0}, "on_each_pair's_order": {"agree": 6, "disagree": 0}}, "r²SCAN against PBEsol": {"on_each_member's_sign": {"agree": 4, "disagree": 0}, "on_each_pair's_order": {"agree": 6, "disagree": 0}, "mean_difference": -0.283, "mean_absolute_difference_as_percent_of_the_mean_size": 20.8, "mean_absolute_difference_in_changes_between_members_as_percent_of_their_mean_size": 23.8}, "RPBE against PBEsol": {"on_each_member's_sign": {"agree": 4, "disagree": 0}, "on_each_pair's_order": {"agree": 6, "disagree": 0}, "mean_difference": -0.24, "mean_absolute_difference_as_percent_of_the_mean_size": 17.7, "mean_absolute_difference_in_changes_between_members_as_percent_of_their_mean_size": 17.7}}}]}